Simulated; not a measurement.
{"reaction": "WH2Cp2 + SiF2 → WH(SiHF2)Cp2", "what": "Insertion in the gas: SiF2 inserts into the W–H bond.", "abbreviations": {"Cp": "cyclopentadienyl, C5H5"}, "about": "One reaction of two uncharged molecules in the gas. The first is a precursor for atomic layer or chemical vapour deposition, a fragment of one or the product of its earlier exchanges, and the other a co-reactant, etchant, by-product or radical that it may meet. Such reactions run where doses overlap, and are only analogues of those on a surface. The reaction was listed by rule, so the same pair may react faster in another way, and its molecules may never have been made. Each is taken as a monomer, though some, such as BH3 and many of Al's, dimerise. Formulas show which atoms are joined, and no multiple bonds.", "method": {"program": "PySCF 2.15.1, in Gaussian basis sets with density fitting. Elements beyond Kr have scalar-relativistic core potentials, and lighter ones no relativity.", "search": "The learned potential OrbMol-v2 searched each molecule's shapes, conformers and spins. It sought the path from random guesses with the bonds half made, and by drawing the free molecules together, and followed each saddle down on both sides. Isomers of one complex are taken to interconvert freely.", "structures": "The lowest few forms of each molecule and the lowest path's saddles were relaxed in ωB97X-D3(BJ), in def2-TZVP with def2-SVP on C and H. So were that path's intermediates, and the reactants' complex and the deepest one where the potential binds them by over 34 kJ/mol, in one whole spin. That functional also gave the harmonic vibrations (by finite differences), the dipoles, the Mayer bond orders and the Hirshfeld charges, whose free atoms are spherical, spin-restricted Hartree–Fock ones.", "energies": "Single points on those structures in def2-TZVPD, with no counterpoise correction. ωB97M-V is the main method, and each molecule has the spin that is lowest in it. Open shells are unrestricted, and so is a singlet saddle, pair's complex or molecule with a partly filled d shell, where ωB97X-D3(BJ) finds that lower. Those states were tested for stability only in that functional, from which the others start. The d⁰ molecules of Cr, Ru and Os were tested too, unless a doubt says otherwise, but are taken as open shells only where all four functionals prefer that by 8 kJ/mol or more, since exact exchange favours it. Other singlet molecules are restricted and untested. r²SCAN has no exact exchange, and usually puts barriers too low. Spin–orbit coupling is left out, but for the levels of free O, OH and halogen atoms, which are from separate first-order PBE0 runs in our DFT code.", "thermal_terms": "Ideal gases at 1 bar, of rigid rotors with unscaled harmonic vibrations, each in one conformer. The entropy of modes under about 100 cm⁻¹ is damped by Grimme's formula. All the methods share these terms.", "rates": "Transition-state theory from the free reactants over each saddle, with Eckart's tunnelling. That is in series with their meeting, as hard spheres 5 Å across, and with the products' parting, by detailed balance with such a meeting (or for a single product, with its falling apart at kT/h). They're forward rates, in the limit of high pressure, with any complex in a steady state. An error of 10 kJ/mol changes one eightfold at 300 °C. The shared entropies' error can be tenfold too, and isn't in the spread."}, "known_errors": ["Against measurements on small molecules, ωB97M-V missed three of our five marks. Its reaction enthalpies are off by 7 kJ/mol on average (8%) in 27 cases with no transition metal, which passed, and by 20 (24%) in 14 with one, which missed. Its 16 rates of abstraction are off threefold on average, which passed. Its 12 other rates are off twentyfold, and their changes between like cases by 106%, which missed. The worst are its only two of transition metals: Ti(NMe2)4 with NH3 is ten million times too slow, for no known reason, and Fe(CO)4 with H2, which changes spin, 20,000 times too fast. Its 20 activation energies are off by 7 kJ/mol (42%), which missed. In that order CCSD(T), which lacks that Ti case, is off by 6%, 16%, elevenfold, eightfold and 21%. Four more cases have no calculated rate. Nearly all the rates are of silanes and germanes, and none is of Mo, W, Ru, Rh or Ir, nor of an exchange between centres, a silylation, an addition to an oxo or a transfer of O.", "In 47 random cases with a rate, most of them small, a separate search from other random starts gave one over ten times higher in 1 (2%), by 300,000 times, and over ten times lower in 2.", "DFT refines only the potential's lowest saddle for a stage, unless that fails. "], "molecules": {"WH2Cp2": {"spin": "singlet", "reacting_bonds": ["W–H 1.70 Å, order 0.90"], "charges_e": ["W +0.17"], "dipole_D": 1.55, "symmetry_number": 2}, "SiF2": {"spin": "singlet", "dipole_D": 1.09, "symmetry_number": 2}, "WH(SiHF2)Cp2": {"spin": "singlet", "reacting_bonds": ["W–Si 2.45 Å, order 0.99", "Si–H 1.49 Å, order 0.92"], "charges_e": ["W +0.15", "Si +0.28"], "dipole_D": 6.18, "symmetry_number": 1}}, "the_parted_bond_in_the_product": "W–H 3.41 Å, order 0.00", "reaction_enthalpy_at_298_K_kJ_mol": {"ωB97M-V": -181.9, "PW6B95-D3(BJ)": -196.3, "PBE0-D3(BJ)": -203.2, "r²SCAN-D4": -202.5, "range": "21.3 kJ/mol, 11% of their mean size", "signs": "agree"}, "of_which_zero_point_kJ_mol": 10.4, "reaction_entropy_at_298_K_J_mol_K": -170.1, "ωB97M-V_reaction_free_energy_at_1_bar_kJ_mol": {"100 °C": -117.9, "200 °C": -100.3, "300 °C": -82.7, "400 °C": -65.3}, "paths": [{"whole_spin": "singlet", "tries": 256, "path": "The lowest found. A lower one may exist.", "stages": [{"saddle_between": "the reactants' complex and the product, by descents in DFT", "imaginary_mode_cm-1": "759i", "enthalpy_over_the_free_reactants_at_298_K_kJ_mol": {"ωB97M-V": 107.5, "PW6B95-D3(BJ)": 78.0, "PBE0-D3(BJ)": 70.5, "r²SCAN-D4": 62.9, "range": "44.6 kJ/mol, 56% of their mean size", "signs": "agree"}, "of_which_zero_point_kJ_mol": 1.5, "entropy_at_298_K_J_mol_K": -172.0, "parting": ["W–H 2.13 Å, order 0.27"], "forming": ["W–Si 2.74 Å, order 0.79", "Si–H 1.63 Å, order 0.64"], "charge_on_the_first_reactants_atoms_e": 0.35, "spin_on_them": 0.27, "structure_Å": "W 0.00 0.00 0.00; C 0.87 1.43 -1.63; H 1.11 2.48 -1.45; C -0.38 0.94 -2.11; H -1.25 1.55 -2.33; C -0.31 -0.48 -2.21; H -1.10 -1.13 -2.58; C 1.00 -0.87 -1.78; H 1.40 -1.88 -1.81; C 1.73 0.31 -1.40; H 2.77 0.37 -1.09; C 1.36 -0.81 1.59; H 2.44 -0.65 1.62; C 0.38 -0.05 2.31; H 0.57 0.84 2.90; C -0.89 -0.63 2.07; H -1.84 -0.25 2.44; C -0.73 -1.78 1.23; H -1.52 -2.45 0.92; C 0.67 -1.90 0.94; H 1.14 -2.71 0.39; H 0.42 1.50 0.62; H -2.12 -0.05 -0.26; F -3.44 1.08 1.36; Si -2.29 1.49 0.26; F -3.19 1.92 -1.05"}], "lowest_complexes_found": [{"what": "the reactants' complex", "enthalpy_over_the_free_reactants_at_298_K_kJ_mol": {"ωB97M-V": -47.7, "PW6B95-D3(BJ)": -59.8, "PBE0-D3(BJ)": -62.8, "r²SCAN-D4": -59.5, "range": "15.1 kJ/mol, 26% of their mean size", "signs": "agree"}, "entropy_at_298_K_J_mol_K": -159.6, "parting": ["W–H 1.71 Å, order 0.70"], "forming": ["W–Si 3.10 Å, order 0.47", "Si–H 2.04 Å, order 0.17"], "charge_on_the_first_reactants_atoms_e": 0.3}]}], "rates": {"°C": [100, 200, 300, 400], "log10_rate_constant_cm3_per_molecule_and_s": {"ωB97M-V": [-30.3, -27.1, -24.9, -23.4], "PW6B95-D3(BJ)": [-26.2, -23.8, -22.2, -21.1], "PBE0-D3(BJ)": [-25.2, -23.0, -21.6, -20.5], "r²SCAN-D4": [-24.1, -22.2, -20.9, -19.9], "range": [6.2, 4.9, 4.0, 3.5]}, "ωB97M-V_log10_chance_per_collision": [-20.8, -17.6, -15.5, -14.0], "ωB97M-V_limited_at_300_°C_by": "a saddle", "ωB97M-V_tunnelling_factor_at_the_highest_saddle": [1.5, 1.3, 1.2, 1.1]}, "doubts": ["A single product has to lose its energy in collisions, so at a reactor's low pressure the rate can be far lower, or the product may fall apart in another way."], "run_times": ["search over shapes, conformers and spins, with the learned potential OrbMol-v2, 2 runs (3 to 23 atoms): 10 to 240 s each on 4 vCPUs (AMD EPYC).", "ωB97X-D3(BJ) relaxations and vibrations, and single points in four functionals, in PySCF (23 atoms): 2,770 s on 8 vCPUs (Intel Xeon).", "ωB97X-D3(BJ) relaxations and vibrations, and single points in four functionals, in PySCF (3 atoms): 40 s on 4 vCPUs (AMD EPYC).", "search over shapes, conformers and spins, with the learned potential OrbMol-v2 (26 atoms): 143 s on 16 vCPUs (Intel Xeon).", "ωB97X-D3(BJ) relaxations and vibrations, and single points in four functionals, in PySCF (26 atoms): 7,544 s on 16 vCPUs (AMD EPYC).", "search for a reaction's path, with the learned potential OrbMol-v2, 2 runs (26 atoms): 1,910 to 2,359 s each on 16 vCPUs (AMD EPYC).", "ωB97X-D3(BJ) saddle search and vibrations, and single points in four functionals, in PySCF (26 atoms): 14,504 s on 16 vCPUs (Intel Xeon).", "ωB97X-D3(BJ) relaxation of a complex, its vibrations, and single points in four functionals, in PySCF (26 atoms): 4,627 s on 16 vCPUs (Intel Xeon)."]}